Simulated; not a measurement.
{"subject": "Diffusion of Ge along the coincidence interface of Ir(111) with O-terminated α-quartz SiO2(0001)", "series": ["Solutes and the host's own atoms diffusing along the coincidence interface of Ir(111) with O-terminated α-quartz SiO2(0001), in which the moving element changes", "Diffusion of Ge along interfaces of Ir (fcc), in which the liner or cap changes"], "method": "Plane-wave PAW r²SCAN, at a cutoff of 570 eV, with no spin–orbit coupling, zero-point energy, tunnelling or entropy. The periodic cell has 146 sites and one defect, 9.8 Å from its images. Its size is fixed, as are the atoms at its second interface, 12.7 Å away through the Ir and 11.2 Å on the other side. The perfect crystal's cell has 108 sites, and meshes that are about as dense. A learned potential proposed the defect's forms and the hops between them, some of several atoms at once, from 4.5 Å into the Ir, where heights are negative, to 1.0 Å beyond the interface. The guest wasn't tried on the sites of the SiO2 or inside that, where it may lie lower. An optimiser of ours then relaxed on r²SCAN's forces the forms that might be lowest, and the forms and saddles of the lowest routes, aiming at 0.03 eV/Å, on 6 k-points and with a Gaussian smearing of 0.25 eV. Those runs had no spin. It passed by those of the host's hops that the potential, corrected by the case's DFT results, put about 0.3 eV or more under their route's top. For some lesser hop it found only a path that stays under the route's top, and no saddle. Hops in which atoms pass from site to site in a ring round the cell were left out. Each relaxed hop was traced from end to end, in steps that move no atom by more than about 1 Å, so a short one may have no points but its ends and its top. No frequencies were calculated. Each energy is a single point on 31 k-points, with a search for lower electronic states, extrapolated from a smearing of 0.15 eV. There the program solves a few k-points and interpolates to the rest, and the search's trials take a coarser mesh. The other methods are such single points on r²SCAN's deciding structures, on 31 k-points, scaled to their own volume of Ir: PBEsol (510 eV, lengths × 0.9959) and RPBE (510 eV, lengths × 1.011). Lengths, charges and moments are r²SCAN's. A route is a chain of hops that carries Ge on without end, at least partly along the named direction, and its migration barrier is its highest point over that defect's lowest form. A guest and its vacancy or extra atom travel together, within about half the cell's width, so routes on which they part are left out. Each activation energy counts from the lowest state in its own cell, so where the interface binds the mover it can have a higher one than the crystal and still carry more. An activation energy adds the cost of forming that defect from the lowest state of Ge in the same cell, with the host's atoms taken from or given to the perfect crystal.", "known_errors": "In random cases without a gap, a second search, twice as hard and on another potential, changed the easiest direction's value by 0.03 eV on average (2% of the mean value), and by over 0.1 eV in 4 of 32, and the other direction's by 0.02 eV on average (1% of the mean value), and by over 0.1 eV in 3 of 32. In tests, mostly of metals' grain boundaries, a new search in a cell of about twice the area changed the easiest direction's value by 0.15 eV on average (8% of the mean value), and by over 0.1 eV in 7 of 12, and the other direction's by 0.13 eV on average (6% of the mean value), and by over 0.1 eV in 3 of 11. One ordered boundary or interface at 0 K isn't a real one, which is more disordered and has many routes.", "lab_check": "This sort missed its lab check, of activation energies along wires' interfaces. Differences between liners or caps were off by 0.39 eV, or 128% of their measured size. Real liners and caps are often amorphous, and ours are crystals.", "clean_interface": {"method": "r²SCAN", "surface_cells_of_wire_and_partner": [13, 4], "angle_between_their_shortest_lattice_vectors_deg": 13.9, "wire_strain_percent": 0, "partner_principal_strains_percent": [-0.4, -0.4], "wire_thickness_A": 12.7, "partner_thickness_A": 11.1, "wire_atoms_in_a_full_layer": 13, "wire_atoms_added_at_the_interface": 0, "wires_outer_layers": [{"atoms": 13, "spacing_from_the_partners_first_layer_A": 1.86}], "pairs_across_the_interface": {"Ir-O": {"shortest_A": 1.94, "within_2.48_A": {"pairs_per_nm2": 14.4, "mean_A": 2.1}}, "Ir-Si": {"shortest_A": 3.01, "within_3.02_A": {"pairs_per_nm2": 1.2, "mean_A": 3.01}}}, "work_of_parting_one_layer_within_the_wire_J_m2": 5.17, "partner": "Every layer of it has distorted, by 0.25 to 0.74 Å.", "found_by": "learned potentials' searches over translations and the number of the wire's atoms, with the lowest forms relaxed in r²SCAN. The orientation and termination were chosen, and the interface was kept sharp."}, "doubts": ["Some of these results are doubtful; see the notes after them."], "in_the_perfect_crystal": [{"defect": "Ge on a site", "searched": {"PET-MAD": {"starts": 5, "forms": 1}, "r²SCAN": {"forms": 1}}, "forms": [{"form": "A", "Ge": {"neighbours_A": {"Ir": [2.72, 2.72, 2.72, 2.72, 2.72, 2.72, 2.72, 2.72, 2.72, 2.72, 2.72, 2.72]}, "next_atom_beyond_those_A": 3.84, "Voronoi_volume_A3": 14.3, "from_the_nearest_Ir_site_A": 0.0, "Bader_charge_e": 0.73}, "over_the_lowest_form_eV": {"r²SCAN": 0.0}}], "lowest_form_over_the_lowest_state_of_Ge_here_eV": {"r²SCAN": 0.0, "PBEsol": 0.0, "RPBE": 0.0}}, {"defect": "Ge in place of Ir, with one Ir vacancy", "searched": {"PET-MAD": {"starts": 20, "forms": 6, "paths": 13}, "r²SCAN": {"forms": 2, "paths": 3}}, "forms": [{"form": "A", "Ge": {"neighbours_A": {"Ir": [2.58, 2.58, 2.58, 2.59, 2.73, 2.73, 2.87, 2.87, 2.87, 2.88, 2.99]}, "next_atom_beyond_those_A": 3.61, "Voronoi_volume_A3": 15.9, "from_the_nearest_Ir_site_A": 0.29, "Bader_charge_e": 0.7}, "emptiest_Ir_site_before_it_was_emptied": {"neighbours_A": {"Ir": [2.72, 2.72, 2.72, 2.72, 2.72, 2.72, 2.72, 2.72, 2.72, 2.72, 2.72, 2.72]}, "next_atom_beyond_those_A": 3.84, "Voronoi_volume_A3": 14.2}, "nearest_atom_to_that_site_now_A": 2.42, "Ge_to_that_A": 2.42, "over_the_lowest_form_eV": {"r²SCAN": 0.0}}, {"form": "B", "Ge": {"neighbours_A": {"Ir": [2.4, 2.4, 2.4, 2.4]}, "next_atom_beyond_those_A": 3.01, "Voronoi_volume_A3": 17.5, "from_the_nearest_Ir_site_A": 1.34, "Bader_charge_e": 0.81}, "emptiest_Ir_site_before_it_was_emptied": {"neighbours_A": {"Ir": [2.72, 2.72, 2.72, 2.72, 2.72, 2.72, 2.72, 2.72, 2.72, 2.72, 2.72, 2.72]}, "next_atom_beyond_those_A": 3.84, "Voronoi_volume_A3": 14.2}, "nearest_atom_to_that_site_now_A": 1.38, "Ge_to_that_A": 1.38, "over_the_lowest_form_eV": {"r²SCAN": 0.13}}], "lowest_form_over_the_lowest_state_of_Ge_here_eV": {"r²SCAN": 1.32, "PBEsol": 1.55, "RPBE": 1.24}, "main_hops": [{"hop": 1, "between_forms": ["A", "B"], "atoms_that_move_A": [["Ge", 1.08]], "Ge_at_the_top": {"neighbours_A": {"Ir": [2.4, 2.4, 2.4, 2.4]}, "next_atom_beyond_those_A": 3.01, "Voronoi_volume_A3": 17.5, "Bader_charge_e": 0.81}, "top": "Its higher end, as no barrier was found between the two.", "top_over_its_two_ends_eV": {"r²SCAN": [0.13, 0.0]}, "top_over_the_lowest_form_eV": {"r²SCAN": 0.13}}, {"hop": 2, "between_forms": ["A", "A"], "atoms_that_move_A": [["Ir", 2.69]], "Ir_at_the_top": {"neighbours_A": {"Ge": [2.34], "Ir": [2.5, 2.5, 2.68, 2.73, 2.73]}, "next_atom_beyond_those_A": 3.26, "Voronoi_volume_A3": 17.9, "Bader_charge_e": -0.09}, "top_over_its_two_ends_eV": {"r²SCAN": [2.17, 2.17]}, "top_over_the_lowest_form_eV": {"r²SCAN": 2.17}}], "lowest_route_in_any_direction": {"hops_in_a_repeat": 5, "repeat_A": 2.72, "highest_hop": 2, "migration_barrier_eV": {"r²SCAN": 2.17, "PBEsol": 2.32, "RPBE": 2.06}}}, {"defect": "Ge as an interstitial, or on a site beside an interstitial Ir atom", "not_calculated": "The learned potential put this defect's forms, and any routes that it found, over 1 eV above another's."}], "at_the_interface": [{"defect": "Ge on a site", "searched": {"PET-MAD": {"starts": 42, "forms": 27}, "r²SCAN": {"forms": 7}}, "forms": [{"form": "A", "Ge": {"height_A": -0.98, "neighbours_A": {"Ir": [2.62, 2.62, 2.66, 2.68, 2.71, 2.72, 2.72, 2.82, 2.85], "O": [3.09]}, "next_atom_beyond_those_A": 3.39, "Voronoi_volume_A3": 16.5, "from_the_nearest_Ir_site_A": 0.06, "Bader_charge_e": 0.58}, "over_the_lowest_form_eV": {"r²SCAN": 0.0}}, {"form": "B", "Ge": {"height_A": 0.02, "neighbours_A": {"O": [1.78, 1.97]}, "next_atom_beyond_those_A": 2.64, "Voronoi_volume_A3": 14.2, "from_the_nearest_Ir_site_A": 0.72, "Bader_charge_e": 1.32}, "host_atoms_well_off_their_sites": 1, "over_the_lowest_form_eV": {"r²SCAN": 0.01}}]}, {"defect": "Ge in place of Ir, with one Ir vacancy", "searched": {"PET-MAD": {"starts": 292, "forms": 292, "paths": 376}, "r²SCAN": {"forms": 30, "paths": 8, "further_tops_looked_at": 19}}, "forms": [{"form": "A", "Ge": {"height_A": -1.01, "neighbours_A": {"Ir": [2.58, 2.61, 2.64, 2.68, 2.7, 2.77, 2.85, 2.85], "O": [3.06]}, "next_atom_beyond_those_A": 3.41, "Voronoi_volume_A3": 17.9, "from_the_nearest_Ir_site_A": 0.07, "Bader_charge_e": 0.56}, "emptiest_Ir_site_before_it_was_emptied": {"height_A": -1.0, "neighbours_A": {"O": [2.06]}, "next_atom_beyond_those_A": 2.62, "Voronoi_volume_A3": 13.9}, "nearest_atom_to_that_site_now_A": 2.05, "Ge_to_that_A": 2.62, "over_the_lowest_form_eV": {"r²SCAN": 0.0}}, {"form": "B", "Ge": {"height_A": -0.07, "neighbours_A": {"O": [1.78, 1.93]}, "next_atom_beyond_those_A": 2.58, "Voronoi_volume_A3": 14.0, "from_the_nearest_Ir_site_A": 0.65, "Bader_charge_e": 1.35}, "emptiest_Ir_site_before_it_was_emptied": {"height_A": -1.0, "neighbours_A": {"O": [2.06]}, "next_atom_beyond_those_A": 2.62, "Voronoi_volume_A3": 13.9}, "nearest_atom_to_that_site_now_A": 2.15, "Ge_to_that_A": 2.97, "host_atoms_well_off_their_sites": 1, "over_the_lowest_form_eV": {"r²SCAN": 0.03}}, {"form": "C", "Ge": {"height_A": -0.6, "neighbours_A": {"O": [1.77]}, "next_atom_beyond_those_A": 2.41, "Voronoi_volume_A3": 17.0, "from_the_nearest_Ir_site_A": 1.32, "Bader_charge_e": 1.16}, "emptiest_Ir_site_before_it_was_emptied": {"height_A": -0.97, "neighbours_A": {"O": [2.09]}, "next_atom_beyond_those_A": 2.63, "Voronoi_volume_A3": 14.1}, "nearest_atom_to_that_site_now_A": 1.42, "Ge_to_that_A": 1.42, "over_the_lowest_form_eV": {"r²SCAN": 0.61}}, {"form": "D", "Ge": {"height_A": -1.06, "neighbours_A": {"Ir": [2.58, 2.61, 2.64, 2.65, 2.66, 2.68, 2.71, 2.75], "O": [2.85, 2.9]}, "next_atom_beyond_those_A": 3.41, "Voronoi_volume_A3": 16.3, "from_the_nearest_Ir_site_A": 0.11, "Bader_charge_e": 0.67}, "emptiest_Ir_site_before_it_was_emptied": {"height_A": -0.97, "neighbours_A": {"O": [2.32, 2.9], "Ir": [2.63, 2.65, 2.65, 2.71, 2.71, 2.72, 2.72, 2.73, 2.8]}, "next_atom_beyond_those_A": 3.37, "Voronoi_volume_A3": 14.7}, "nearest_atom_to_that_site_now_A": 2.57, "Ge_to_that_A": 2.78, "over_the_lowest_form_eV": {"r²SCAN": 0.89}}, {"form": "E", "Ge": {"height_A": -0.98, "neighbours_A": {"O": [1.85]}, "next_atom_beyond_those_A": 2.55, "Voronoi_volume_A3": 14.1, "from_the_nearest_Ir_site_A": 0.12, "Bader_charge_e": 1.0}, "emptiest_Ir_site_before_it_was_emptied": {"height_A": -0.95, "neighbours_A": {"O": [2.15]}, "next_atom_beyond_those_A": 2.64, "Voronoi_volume_A3": 14.3}, "nearest_atom_to_that_site_now_A": 2.4, "Ge_to_that_A": 2.86, "over_the_lowest_form_eV": {"r²SCAN": 0.98}}, {"form": "F", "Ge": {"height_A": -0.89, "neighbours_A": {"O": [1.79]}, "next_atom_beyond_those_A": 2.63, "Voronoi_volume_A3": 13.9, "from_the_nearest_Ir_site_A": 0.14, "Bader_charge_e": 1.06}, "emptiest_Ir_site_before_it_was_emptied": {"height_A": -0.97, "neighbours_A": {"O": [2.32, 2.9], "Ir": [2.63, 2.65, 2.65, 2.71, 2.71, 2.72, 2.72, 2.73, 2.8]}, "next_atom_beyond_those_A": 3.37, "Voronoi_volume_A3": 14.7}, "nearest_atom_to_that_site_now_A": 2.48, "Ge_to_that_A": 2.57, "host_atoms_well_off_their_sites": 2, "over_the_lowest_form_eV": {"r²SCAN": 1.11}}], "main_hops": [{"hop": 1, "between_forms": ["C", "D"], "atoms_that_move_A": [["Ir", 2.72], ["Ge", 1.42]], "Ge_at_the_top": {"height_A": -1.03, "neighbours_A": {"Ir": [2.5, 2.58, 2.6, 2.6, 2.63, 2.68, 2.71, 2.75], "O": [2.9, 2.96]}, "next_atom_beyond_those_A": 3.27, "Voronoi_volume_A3": 15.6, "Bader_charge_e": 0.64}, "top_over_its_two_ends_eV": {"r²SCAN": [1.51, 1.23]}, "top_over_the_lowest_form_eV": {"r²SCAN": 2.12}}, {"hop": 2, "between_forms": ["F", "E"], "atoms_that_move_A": [["Ir", 2.67], ["O", 0.97]], "Ir_at_the_top": {"height_A": -0.94, "neighbours_A": {"O": [2.17], "Ir": [2.42, 2.54], "Ge": [2.51]}, "next_atom_beyond_those_A": 2.96, "Voronoi_volume_A3": 18.2, "Bader_charge_e": 0.18}, "top_over_its_two_ends_eV": {"r²SCAN": [1.49, 1.63]}, "top_over_the_lowest_form_eV": {"r²SCAN": 2.6}}], "lowest_route_along_[-101]": {"hops_in_a_repeat": 15, "repeat_A": {"[-101]": 6.8, "[1-21]": 7.06}, "highest_hop": 2, "migration_barrier_eV": {"r²SCAN": 2.6, "PBEsol": 2.7, "RPBE": 2.41}}, "lowest_route_along_[1-21]": {"hops_in_a_repeat": 15, "repeat_A": {"[-101]": 6.8, "[1-21]": 7.06}, "highest_hop": 2, "migration_barrier_eV": {"r²SCAN": 2.6, "PBEsol": 2.7, "RPBE": 2.41}}}, {"defect": "Ge as an interstitial, or on a site beside an interstitial Ir atom", "searched": {"PET-MAD": {"starts": 315, "forms": 109, "paths": 132}, "r²SCAN": {"forms": 11, "paths": 10, "further_tops_looked_at": 11}}, "forms": [{"form": "A", "Ge": {"height_A": 0.95, "neighbours_A": {"O": [1.77, 1.95, 2.09]}, "next_atom_beyond_those_A": 2.4, "Voronoi_volume_A3": 11.9, "from_the_nearest_Ir_site_A": 2.28, "Bader_charge_e": 1.63}, "host_atoms_well_off_their_sites": 1, "over_the_lowest_form_eV": {"r²SCAN": 0.0}}, {"form": "B", "Ge": {"height_A": 1.2, "neighbours_A": {"O": [1.84, 1.89]}, "next_atom_beyond_those_A": 2.38, "Voronoi_volume_A3": 13.9, "from_the_nearest_Ir_site_A": 2.29, "Bader_charge_e": 1.34}, "host_atoms_well_off_their_sites": 2, "over_the_lowest_form_eV": {"r²SCAN": 0.84}}, {"form": "C", "Ge": {"height_A": 0.93, "neighbours_A": {"O": [1.82, 1.96, 2.09]}, "next_atom_beyond_those_A": 2.32, "Voronoi_volume_A3": 11.1, "from_the_nearest_Ir_site_A": 2.2, "Bader_charge_e": 1.58}, "over_the_lowest_form_eV": {"r²SCAN": 1.2}}], "lowest_form_over_the_lowest_state_of_Ge_here_eV": {"r²SCAN": 0.0, "PBEsol": 0.0, "RPBE": 0.08}, "main_hops": [{"hop": 1, "between_forms": ["B", "C"], "atoms_that_move_A": [["Ge", 3.72], ["O", 0.88]], "Ge_at_the_top": {"height_A": 0.91, "neighbours_A": {"O": [1.74, 1.98]}, "next_atom_beyond_those_A": 2.37, "Voronoi_volume_A3": 13.5, "Bader_charge_e": 1.42}, "top_over_its_two_ends_eV": {"r²SCAN": [0.83, 0.48]}, "top_over_the_lowest_form_eV": {"r²SCAN": 1.67}}], "lowest_route_along_[-101]": {"highest_hop": 1, "migration_barrier_eV": {"r²SCAN": 1.67, "PBEsol": 1.43, "RPBE": 1.52}}, "lowest_route_along_[1-21]": {"highest_hop": 1, "migration_barrier_eV": {"r²SCAN": 1.67, "PBEsol": 1.43, "RPBE": 1.52}}}], "result": {"in the perfect crystal": {"carried_in_r²SCAN_by": "Ge in place of Ir, with one Ir vacancy", "activation_energy_eV": {"r²SCAN": 3.5, "PBEsol": 3.87, "RPBE": 3.3}}, "along [-101]": {"carried_in_r²SCAN_by": "Ge as an interstitial, or on a site beside an interstitial Ir atom", "activation_energy_eV": {"r²SCAN": 1.67, "PBEsol": 1.43, "RPBE": 1.6}}, "along [1-21]": {"carried_in_r²SCAN_by": "Ge as an interstitial, or on a site beside an interstitial Ir atom", "activation_energy_eV": {"r²SCAN": 1.67, "PBEsol": 1.43, "RPBE": 1.6}}, "easiest_top_over_the_lowest_state_in_the_perfect_crystal_eV": {"r²SCAN": -0.33, "PBEsol": -0.33, "RPBE": -0.11}, "easiest_direction_less_the_perfect_crystal_eV": {"r²SCAN": -1.83, "PBEsol": -2.45, "RPBE": -1.71}, "with_the_segregation_energy_counted": {"about": "That difference plus the segregation energy is the change in the activation energy of the flux of Ge, while it's dilute and in equilibrium with the perfect crystal. A strongly bound one soon fills its sites, and then gains less.", "easiest_direction_less_the_perfect_crystal_eV": {"r²SCAN": -3.83, "PBEsol": -4.2, "RPBE": -3.41}, "agreement": "The methods agree on the sign. In r²SCAN, PBEsol and RPBE that flux has a lower activation energy along the interface. They span 0.79 eV, or 19% of the largest."}, "log10_rates": {"about": "The common logarithm of (kT/h) exp(−E/kT), per second, with that activation energy as E. The prefactor is assumed, and entropies and correlation are left out, so it may be off by a few powers of ten.", "at_100_C": {"easiest direction": {"r²SCAN": -9.7, "PBEsol": -6.4, "RPBE": -8.7, "spread": 3.3}, "perfect crystal": {"r²SCAN": -34.4, "PBEsol": -39.4, "RPBE": -31.7, "spread": 7.7}}, "at_400_C": {"easiest direction": {"r²SCAN": 0.6, "PBEsol": 2.4, "RPBE": 1.2, "spread": 1.8}, "perfect crystal": {"r²SCAN": -13.1, "PBEsol": -15.8, "RPBE": -11.6, "spread": 4.2}}}}, "structures": {"of": "Ge as an interstitial, or on a site beside an interstitial Ir atom, at the interface, relaxed in r²SCAN", "cell_A": [[9.5154, 2.3545, 0.0], [-6.7967, 7.0634, 0.0], [0.8996, 0.0481, 23.8872]], "interface_at_z_A": 11.94, "symbols": "Si Si Si Si O O O O O O O O Ir Ir Ir Ir Ir Ir Ir Ir Ir Ir Ir Ir Ir O O O O O O O O Si Si Si Si O O O O O O O O Si Si Si Si O O O O O O O O Si Si Si Si O O O O O O O O Si Si Si Si O O O O O O O O Ir Ir Ir Ir Ir Ir Ir Ir Ir Ir Ir Ir Ir Ir Ir Ir Ir Ir Ir Ir Ir Ir Ir Ir Ir Ir Ir Ir Ir Ir Ir Ir Ir Ir Ir Ir Ir Ir Ir Ir Ir Ir Ir Ir Ir Ir Ir Ir Ir Ir Ir Ir Ir Ir Ir Ir Ir Ir Ir Ir Ir Ir Ir Ir Ir Ge", "lowest_form_A": [[6.92, 3.02, 21.11], [3.66, 5.94, 20.97], [1.98, 1.24, 21.06], [-1.11, 5.53, 21.12], [6.95, 1.86, 22.28], [3.87, 4.54, 21.79], [-5.1, 6.9, 21.82], [-1.07, 4.18, 21.99], [-1.36, 6.79, 22.16], [1.69, 2.42, 22.22], [2.85, 6.95, 21.95], [6.92, 4.42, 21.89], [-5.23, 6.78, 23.82], [-0.68, 2.0, 0.01], [-2.09, 4.31, 0.05], [-2.53, 6.75, 23.87], [1.99, 2.03, 0.01], [0.62, 4.4, 0.06], [-0.79, 6.67, 0.04], [4.71, 2.02, 0.02], [4.2, 4.46, 23.78], [2.86, 6.81, 23.87], [7.37, 2.01, 0.01], [6.94, 4.45, 23.86], [4.71, 6.74, 0.04], [-2.18, 7.57, 13.05], [1.77, 5.06, 12.99], [0.36, 0.15, 12.65], [6.22, 5.2, 13.95], [0.65, 7.46, 13.04], [3.74, 3.04, 13.16], [5.61, 7.66, 12.9], [-0.55, 2.63, 12.78], [0.85, 6.07, 13.85], [4.41, 1.77, 13.98], [5.61, 6.7, 14.18], [-0.09, 1.35, 13.69], [5.76, 2.68, 14.42], [1.58, 6.36, 15.28], [1.23, 1.76, 14.51], [-3.01, 5.08, 15.3], [-0.56, 5.34, 14.28], [3.68, 1.41, 15.36], [4.1, 6.43, 14.67], [8.3, 3.15, 14.71], [6.95, 2.91, 15.55], [3.06, 6.08, 15.84], [2.12, 1.31, 15.78], [-1.43, 5.15, 15.62], [6.91, 1.56, 16.4], [3.16, 4.54, 16.36], [-5.01, 6.87, 16.2], [-1.11, 3.75, 16.38], [-1.2, 6.36, 16.65], [1.84, 2.32, 17.0], [3.37, 7.04, 17.09], [6.66, 4.13, 16.56], [-0.55, 7.58, 17.44], [2.47, 3.69, 17.57], [3.91, 8.49, 17.51], [7.44, 5.28, 17.39], [-1.74, 8.23, 18.32], [1.24, 4.53, 18.2], [2.68, 9.39, 18.02], [6.34, 6.2, 18.14], [0.67, 7.1, 18.37], [3.58, 3.32, 18.66], [-4.49, 6.01, 18.68], [-1.14, 2.3, 18.53], [1.25, 5.82, 19.16], [4.42, 2.17, 19.42], [-3.57, 4.85, 19.34], [9.16, 3.41, 19.16], [5.64, 2.87, 20.18], [2.78, 5.95, 19.62], [1.0, 1.58, 19.84], [-2.24, 5.51, 19.96], [0.34, 5.66, 20.47], [3.48, 1.38, 20.48], [5.14, 6.46, 20.52], [8.25, 2.71, 20.27], [-4.82, 5.97, 2.13], [0.62, 1.23, 2.19], [-0.74, 3.59, 2.2], [-2.11, 5.93, 2.2], [3.33, 1.25, 2.13], [2.0, 3.6, 2.18], [0.62, 5.96, 2.12], [-0.75, 8.3, 2.22], [4.68, 3.61, 2.11], [3.32, 5.96, 2.14], [1.99, 8.32, 2.11], [7.42, 3.6, 2.12], [6.04, 5.94, 2.17], [-3.47, 5.17, 4.38], [-4.83, 7.5, 4.37], [0.62, 2.8, 4.39], [-0.76, 5.16, 4.38], [-2.11, 7.51, 4.4], [3.33, 2.79, 4.36], [1.97, 5.16, 4.37], [0.61, 7.51, 4.37], [6.04, 2.8, 4.38], [4.68, 5.15, 4.38], [3.32, 7.5, 4.38], [8.77, 2.8, 4.36], [-2.12, 2.8, 4.36], [-2.12, 4.37, 6.6], [-3.47, 6.72, 6.62], [1.97, 2.02, 6.62], [0.61, 4.37, 6.6], [-0.76, 6.73, 6.59], [4.68, 2.02, 6.6], [3.32, 4.38, 6.59], [1.95, 6.72, 6.59], [7.39, 2.02, 6.6], [6.03, 4.37, 6.58], [4.68, 6.73, 6.6], [-6.19, 6.72, 6.59], [-0.75, 2.02, 6.6], [-0.76, 3.59, 8.77], [-2.14, 5.95, 8.85], [3.31, 1.22, 8.88], [1.96, 3.57, 8.87], [0.59, 5.94, 8.82], [-0.78, 8.27, 8.85], [4.67, 3.57, 8.78], [3.27, 5.92, 8.8], [1.92, 8.28, 8.79], [7.4, 3.58, 8.79], [6.06, 5.94, 8.82], [-4.84, 5.93, 8.79], [0.6, 1.23, 8.77], [0.55, 2.82, 10.98], [-0.81, 5.16, 10.94], [-2.13, 7.52, 11.05], [3.3, 2.81, 11.03], [1.95, 5.15, 11.03], [0.58, 7.5, 11.05], [6.08, 2.81, 10.94], [4.65, 5.18, 10.91], [3.3, 7.46, 10.9], [8.75, 2.75, 10.91], [-2.08, 2.82, 10.99], [-3.52, 5.15, 10.99], [1.89, 0.47, 10.98], [5.39, 4.05, 12.89]], "top_of_the_easiest_route_A": [[6.92, 3.02, 21.11], [3.66, 5.94, 20.97], [1.98, 1.24, 21.06], [-1.11, 5.53, 21.12], [6.95, 1.86, 22.28], [3.87, 4.54, 21.79], [-5.1, 6.9, 21.82], [-1.07, 4.18, 21.99], [-1.36, 6.79, 22.16], [1.69, 2.42, 22.22], [2.85, 6.95, 21.95], [6.92, 4.42, 21.89], [-5.23, 6.78, 23.82], [-0.68, 2.0, 0.01], [-2.09, 4.31, 0.05], [-2.53, 6.75, 23.87], [1.99, 2.03, 0.01], [0.62, 4.4, 0.06], [-0.79, 6.67, 0.04], [4.71, 2.02, 0.02], [4.2, 4.46, 23.78], [2.86, 6.81, 23.87], [7.37, 2.01, 0.01], [6.94, 4.45, 23.86], [4.71, 6.74, 0.04], [-2.18, 7.5, 14.02], [1.92, 5.03, 13.0], [-0.47, 0.14, 12.87], [5.39, 5.2, 12.96], [0.6, 7.35, 12.99], [3.44, 2.66, 12.98], [4.05, 7.51, 13.09], [-0.78, 2.73, 12.83], [0.99, 6.04, 13.86], [4.27, 2.03, 14.19], [5.04, 6.49, 13.84], [-0.46, 1.44, 13.82], [5.6, 2.86, 14.5], [1.81, 6.48, 15.18], [0.98, 1.7, 14.5], [-3.0, 5.04, 14.35], [-0.4, 5.28, 14.35], [3.37, 1.98, 15.53], [4.48, 5.98, 15.25], [8.07, 3.43, 15.04], [6.69, 2.91, 15.68], [3.08, 6.04, 16.06], [1.88, 1.44, 15.8], [-1.61, 5.1, 15.4], [6.71, 1.45, 16.36], [2.8, 4.59, 16.66], [-4.94, 6.94, 16.23], [-1.63, 3.69, 16.16], [-1.53, 6.27, 16.52], [1.42, 2.33, 17.07], [3.34, 7.14, 17.19], [6.35, 4.0, 16.84], [-0.69, 7.4, 17.35], [2.24, 3.55, 17.75], [3.92, 8.58, 17.54], [7.21, 5.24, 17.42], [-1.73, 8.03, 18.41], [1.1, 4.27, 18.63], [2.66, 9.48, 18.0], [6.2, 6.23, 18.17], [0.59, 6.77, 18.11], [3.51, 3.08, 18.62], [-4.5, 6.11, 18.73], [-1.19, 2.39, 18.46], [1.2, 5.76, 19.22], [4.43, 2.04, 19.43], [-3.61, 4.91, 19.38], [9.14, 3.52, 19.12], [5.63, 2.82, 20.17], [2.76, 5.94, 19.61], [0.99, 1.62, 19.85], [-2.22, 5.49, 19.95], [0.34, 5.88, 20.54], [3.5, 1.32, 20.54], [5.12, 6.52, 20.56], [8.23, 2.79, 20.23], [-4.79, 5.96, 2.13], [0.66, 1.22, 2.18], [-0.71, 3.57, 2.19], [-2.08, 5.92, 2.21], [3.36, 1.24, 2.13], [2.03, 3.6, 2.18], [0.64, 5.96, 2.13], [-0.71, 8.29, 2.23], [4.71, 3.6, 2.12], [3.35, 5.95, 2.14], [2.02, 8.31, 2.11], [7.45, 3.59, 2.11], [6.07, 5.92, 2.17], [-3.41, 5.14, 4.39], [-4.77, 7.48, 4.37], [0.68, 2.78, 4.39], [-0.68, 5.13, 4.37], [-2.04, 7.49, 4.4], [3.39, 2.78, 4.37], [2.04, 5.14, 4.38], [0.68, 7.48, 4.37], [6.11, 2.78, 4.39], [4.74, 5.12, 4.39], [3.39, 7.47, 4.39], [8.83, 2.78, 4.36], [-2.05, 2.77, 4.36], [-2.02, 4.32, 6.6], [-3.39, 6.68, 6.6], [2.06, 1.99, 6.6], [0.7, 4.34, 6.6], [-0.65, 6.7, 6.59], [4.76, 1.99, 6.6], [3.42, 4.34, 6.63], [2.06, 6.68, 6.6], [7.5, 1.99, 6.59], [6.12, 4.33, 6.58], [4.76, 6.69, 6.61], [-6.1, 6.69, 6.59], [-0.66, 1.98, 6.6], [-0.63, 3.54, 8.77], [-1.98, 5.9, 8.74], [3.43, 1.2, 8.78], [2.08, 3.54, 8.89], [0.75, 5.9, 8.82], [-0.59, 8.25, 8.78], [4.79, 3.54, 8.84], [3.45, 5.87, 8.91], [2.1, 8.21, 8.86], [7.54, 3.53, 8.81], [6.18, 5.87, 8.82], [-4.73, 5.88, 8.79], [0.72, 1.18, 8.82], [0.7, 2.76, 11.01], [-0.63, 5.11, 10.92], [-1.95, 7.5, 10.88], [3.47, 2.73, 11.03], [2.08, 5.09, 11.04], [0.72, 7.45, 11.02], [6.18, 2.73, 10.93], [4.91, 5.1, 11.02], [3.56, 7.44, 11.08], [8.92, 2.69, 10.95], [-1.92, 2.73, 11.0], [-3.29, 5.1, 10.9], [2.13, 0.4, 10.95], [4.09, -0.75, 12.86]]}, "notes_on_the_results": {"doubts": ["For Ge in place of Ir, with one Ir vacancy, at the interface: at its highest point in either direction the two sides have sheared by 0.4 Å, which one defect couldn't do to a wide interface, so that barrier may depend on the cell's width.", "For Ge as an interstitial, or on a site beside an interstitial Ir atom, at the interface: the host can rebuild around it into a structure that is 0.46 eV lower in r²SCAN, at the relaxations' settings. That was set aside, so its forms here are only metastable, and a route through rebuilt ones might have a lower top."]}, "run_times": ["search for forms and paths on the learned potential PET-MAD, 29 runs (107 to 147 atoms): 2 to 1,997 s each on 8 vCPUs (AMD EPYC, Intel Xeon).", "search for forms and paths on the learned potential PET-MAD, 2 runs (145 to 147 atoms): 4,787 to 6,515 s each on 16 vCPUs (Intel Xeon).", "force constants on the learned potential PET-MAD, from which DFT's optimiser starts, 23 runs (145 to 147 atoms): 49 to 257 s each on 8 vCPUs (AMD EPYC, Intel Xeon).", "r²SCAN relaxations of forms, paths and saddles in the DFT code, 30 runs (145 to 147 atoms): 18 to 390 s each on one H100.", "r²SCAN single point, with a search for lower electronic states, in the DFT code, 18 runs (107 to 147 atoms): 42 to 72 s each on one H100.", "PBEsol stresses of the perfect crystal, for its lattice, in the DFT code (1 atoms): 5 s on 16 vCPUs (AMD EPYC).", "PBEsol single point, with a search for lower electronic states, in the DFT code, 10 runs (107 to 147 atoms): 22 to 33 s each on one H100.", "RPBE stresses of the perfect crystal, for its lattice, in the DFT code (1 atoms): 5 s on 16 vCPUs (AMD EPYC).", "RPBE single point, with a search for lower electronic states, in the DFT code, 10 runs (107 to 147 atoms): 25 to 30 s each on one H100.", "r²SCAN single point, with a search for lower electronic states, in the DFT code, 2 runs (108 to 146 atoms): 48 to 49 s each on one H200.", "PBEsol single point, with a search for lower electronic states, in the DFT code, 2 runs (108 to 146 atoms): 22 s each on one H200.", "RPBE single point, with a search for lower electronic states, in the DFT code, 2 runs (108 to 146 atoms): 22 to 29 s each on one H200.", "r²SCAN relaxations of forms, paths and saddles in the DFT code, 6 runs (107 to 108 atoms): 251 to 1,786 s each on 8 vCPUs (AMD EPYC 9755)."]}